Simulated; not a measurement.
{"film": "amorphous In–Ga–Zn oxide (In:Ga:Zn = 1:1:2)", "defect": "two H in an oxygen vacancy", "series": "Pairs of H in oxygen vacancies in amorphous In–Ga–Zn oxide (In:Ga:Zn = 1:1:2), from site to site", "method": "Plane-wave PAW DFT in our DFT code, at the one k-point (¼, ¼, ¼) and at the film's own fixed lattice. r²SCAN found the structures, with the middle of a smooth cutoff at 330 eV in the searches and then at 540 eV. HSE06, DD-PBE0 and HISS are single points at those structures, at 510 eV. DD-PBE0 has 1/ε∞ = 0.28 of exact exchange, by the film's calculated ε∞, and HISS is a double range-separated hybrid. An even number of electrons was relaxed without spin, and then tested for a lower magnetic state in r²SCAN, but in the hybrids only at saddles with a narrow gap. \"HSE06, relaxed\" is no single point, but has each structure converged again in HSE06. At each charge DFT relaxed starting structures about the site, and for a full shell that stayed there a learned potential proposed more. The lowest form at the site was taken, which needn't be the lowest in the cell. Where hops were searched, it then settled, step by step, into any lower minimum that it reaches with its electrons kept, either over less than 0.2 eV or, if that minimum is no hop away, by a way no higher than its lowest hop. Values are for the settled form unless they say otherwise. At charge 0 only forms with both H on metals were searched, and others may lie lower. At +2, which was searched less widely, the pair is H₂, or one H on metal with a hydroxyl near it. A hop moves an O or H by over 1.5 Å to another site, or changes what an H is bonded to. It keeps any trapped electrons at every minimum and saddle on its way, and in r²SCAN has a barrier back of at least 0.15 eV. Its barrier is r²SCAN's highest saddle over the start, with no zero-point energy or correction for images. Where it has several, those within 0.1 eV of that one were tested too, and some lower ones, as where its prefactor is large. Its rate adds the waiting time over any of them that lengthens the wait by a quarter or more in some method. An untested one may still be the slowest. A rate is along that one way, and counts no time in any minimum but the start. A hop's end may fall further. A single hop may be undone, so these aren't the activation energies of diffusion. Climbing-image nudged elastic bands (NEBs) ran towards the likeliest neighbouring minima. A saddle was sought at each hump, and any that converged was relaxed down both sides, until saddles, or NEBs with no hump, joined the two ends, or a few rounds had run. The lowest hops found are given, with each sort of end in turn. Rates are from harmonic transition-state theory with quantum modes and no thermal expansion, times Skodje and Truhlar's tunnelling factor for a parabolic barrier. A prefactor is one saddle's rate divided by exp(−barrier/kT), so it includes the zero-point energy, which the barrier leaves out. Every method's rate has r²SCAN's prefactor, in which any other mode within 15 cm⁻¹ of zero counts as 15. The modes are the whole cell's, at the lower cutoff. Structures and charges are r²SCAN's. In, Ga and Zn count as bonded to O within 2.65, 2.35 and 2.5 Å, and to H within 2.45, 2.2 and 2.25. A bond to O is broken or made if it passes that by 0.15 Å on both sides. Coordinates are in Å from the O, the vacant site, the H or the middle of two H.", "film's_making": "The film is modelled by 8 cubic, periodic and stoichiometric cells of 162 atoms, with no surface and no hydrogen of their own. A learned potential cooled each from a melt, at 30 K/ps from 1,900 to 700 K, at no pressure. Most compositions were cooled more slowly, but those like this one then tend to crystallise. r²SCAN relaxed the cells to zero pressure, though a cube keeps a shear stress of about 1 GPa, and aged them: it put a vacancy (neutral, and +2) or a proton at each O, or a hydride beside each metal atom, relaxed, undid that and relaxed again, and kept any form that was over 0.04 eV lower with no O–O or metal–metal bond. A wider search can still find lower ones. A sputtered or ALD film isn't made so, and its structure may differ.", "known_errors": "At 34 sites r²SCAN's search was repeated with twice the effort and another seed. Of their 50 lowest barriers, 37 stayed within 0.05 eV. The rest moved by a median of 24%, and three several-fold, mostly as the defect began in another form. At the full cutoff and with opposite finite differences, 12 hops' r²SCAN prefactors moved by 0.08 of a decade (root mean square; 20%), but the harmonic approximation itself wasn't tested. Converged again in cells eight times as large, in r²SCAN at the lower cutoff, 61 barriers moved by 0.10 eV (root mean square; 12% of their mean), and most where the defect rearranges the film widely. Nine more had saddles whose filled level lay over r²SCAN's conduction edge or within 0.3 eV of it, and at least four of those ionised. Even with their electrons kept at the defect, the nine fell by 25% on average (17% in HSE06 at those structures), and two by over 75%. At the same structures, 31 r²SCAN barriers differed in VASP by 0.05 eV (root mean square; 6%). Against the RPA at the same structures, 36 barriers of defects with H were on average 12% lower in r²SCAN, and 7 to 8% in HSE06 and DD-PBE0, while HISS's scattered by 12%. For 24 of bare vacancies, the root mean square difference was 5% in HSE06 and DD-PBE0, 10% in r²SCAN and 14% in HISS.", "lab_check": "We found no measured barrier or rate that is known to be this defect's, so these values are unchecked. Models of films' anneals and transistors' drift that were built on like calculations have missed their tests against measurements.", "cell": {"atoms": "In18 Ga18 Zn36 O90", "side_Å": 12.73, "film's_density_g/cm³": 5.67}, "site": "cell 4, site 136 (InGaZn2), an O that was chosen at random, apart from its cell's others", "charges": [{"charge": "0", "start": {"vacant_O_site_in_the_perfect_film": {"its_metals_(and_how_many_O_each_has)": "Ga at 1.90 Å (4 O), Zn at 2.08 Å (4 O), In at 2.09 Å (4 O), Zn at 2.25 Å (5 O)", "Bader_charge_e": -1.3, "electron's_potential_energy_over_the_mean_at_O_eV": -0.74}, "hydrogen_is": "two H on metals", "hydrogen": [{"nearest_O_Å": 2.914, "its_metals": "In at 1.79 Å (3 O), Zn at 1.91 Å (3 O)", "other_H_Å": 2.806, "Bader_charge_e": -0.4}, {"nearest_O_Å": 2.358, "its_metals": "Ga at 1.57 Å (3 O), Zn at 2.10 Å (3 O)", "other_H_Å": 2.806, "Bader_charge_e": -0.42}]}, "search": "61 relaxations at neighbouring places, 37 NEBs and 46 saddles", "hops": [{"hop": "H moves among the metals", "saddles_on_the_way": 1, "H_moves_Å": [1.45, 1.98], "film's_change": {"furthest_move": "Ga by 0.91 Å", "move_over_0.5_Å": "1 Ga", "bonds_made": "1 Ga–O"}, "saddle": {"its_unstable_mode_moves_most": "H", "hydrogen": [{"nearest_O_Å": 2.59, "its_metals": "In at 1.75 Å (3 O)", "other_H_Å": 2.847, "Bader_charge_e": -0.38}, {"nearest_O_Å": 2.484, "its_metals": "Zn at 1.64 Å (3 O), Ga at 2.13 Å (4 O)", "other_H_Å": 2.847, "Bader_charge_e": -0.45}], "atoms_within_3.5_Å_of_the_moving_H_xyz": "H 0.00 0.00 0.00; Zn 1.31 -0.60 0.79; Ga 0.06 -1.25 -1.71; O 1.00 -2.23 -0.44; In -0.57 1.72 1.79; O -1.48 -0.47 -2.22; O 0.51 2.65 0.33; H -0.22 0.35 2.82; O 2.71 0.71 1.06; O -2.54 1.55 1.14; Zn -1.94 1.43 -2.39; O 1.55 -1.13 -2.88; Ga 2.31 2.51 0.80", "imaginary_wavenumber_cm⁻¹": 179}, "end": {"hydrogen_is": "two H on metals", "hydrogen": [{"nearest_O_Å": 2.558, "its_metals": "In at 1.83 Å (3 O), Ga at 1.90 Å (4 O)", "other_H_Å": 2.553, "Bader_charge_e": -0.46}, {"nearest_O_Å": 2.698, "its_metals": "Zn at 1.62 Å (3 O), In at 1.99 Å (3 O)", "other_H_Å": 2.553, "Bader_charge_e": -0.43}]}, "end_over_the_start_eV": {"r²SCAN": 0.1, "HSE06": 0.18, "DD-PBE0": 0.2, "HISS": 0.26, "HSE06, relaxed": 0.17}, "barrier_eV": {"r²SCAN": 0.29, "HSE06": 0.34, "DD-PBE0": 0.35, "HISS": 0.44, "HSE06, relaxed": 0.33}, "barrier's_range_across_methods": {"eV": 0.16, "percent_of_their_mean": 44}, "zero-point_change_eV": -0.06, "rates": {"100 °C": {"prefactor_THz": 13.0, "log10_of_the_rate_per_second": {"r²SCAN": 9.3, "HSE06": 8.6, "DD-PBE0": 8.3, "HISS": 7.2, "HSE06, relaxed": 8.6}, "range_in_decades": 2.1}, "250 °C": {"prefactor_THz": 9.6, "log10_of_the_rate_per_second": {"r²SCAN": 10.2, "HSE06": 9.7, "DD-PBE0": 9.6, "HISS": 8.7, "HSE06, relaxed": 9.8}, "H's_rate_over_D's": 1.3}, "400 °C": {"prefactor_THz": 8.3, "log10_of_the_rate_per_second": {"r²SCAN": 10.8, "HSE06": 10.4, "DD-PBE0": 10.3, "HISS": 9.6, "HSE06, relaxed": 10.4}, "range_in_decades": 1.2, "H's_rate_over_D's": 1.3}}}, {"hop": "from two H on metals to one H on metal and a hydroxyl", "saddles_on_the_way": 1, "H_moves_Å": [3.28, 0.25], "film's_change": {"furthest_move": "O by 0.51 Å", "move_over_0.5_Å": "1 O", "bonds_broken": "1 Zn–O"}, "saddle": {"its_unstable_mode_moves_most": "H", "hydrogen": [{"nearest_O_Å": 1.52, "its_metals": "In at 1.94 Å (3 O)", "other_H_Å": 3.861, "Bader_charge_e": 0.04}, {"nearest_O_Å": 2.374, "its_metals": "Ga at 1.59 Å (3 O), Zn at 2.02 Å (3 O)", "other_H_Å": 3.861, "Bader_charge_e": -0.41}], "imaginary_wavenumber_cm⁻¹": 1064}, "end": {"hydrogen_is": "one H on metal and a hydroxyl", "hydrogen": [{"nearest_O_Å": 1.01, "next_O_Å": 1.72, "between_those_O_Å": 2.7, "nearest_O's_metals": "Ga at 1.92 Å (4 O), Zn at 2.12 Å (4 O), In at 2.47 Å (6 O)", "other_H_Å": 4.852, "Bader_charge_e": 0.63}, {"nearest_O_Å": 2.435, "its_metals": "Ga at 1.55 Å (3 O)", "other_H_Å": 4.852, "Bader_charge_e": -0.4}], "trapped_electrons": {"of_the_highest_filled_level": "In with 3 O has 28% (and gains 0.85 e), Zn with 3 O has 14% (and gains 0.28 e)", "closest_of_those_metals": "In–Zn at 2.70 Å, against 3.16 in the perfect film"}}, "end_over_the_start_eV": {"r²SCAN": -0.52, "HSE06": -0.57, "DD-PBE0": -0.54, "HISS": -0.43, "HSE06, relaxed": -0.57}, "barrier_eV": {"r²SCAN": 1.29, "HSE06": 1.39, "DD-PBE0": 1.44, "HISS": 1.61, "HSE06, relaxed": 1.39}, "barrier's_range_across_methods": {"eV": 0.32, "percent_of_their_mean": 22}, "zero-point_change_eV": -0.07, "rates": {"100 °C": {"prefactor_THz": 85.0, "log10_of_the_rate_per_second": {"r²SCAN": -3.5, "HSE06": -4.8, "DD-PBE0": -5.5, "HISS": -7.8, "HSE06, relaxed": -4.8}, "range_in_decades": 4.3, "H's_rate_over_D's": 2.8}, "250 °C": {"prefactor_THz": 38.0, "log10_of_the_rate_per_second": {"r²SCAN": 1.1, "HSE06": 0.2, "DD-PBE0": -0.2, "HISS": -2.0, "HSE06, relaxed": 0.2}, "range_in_decades": 3.1, "H's_rate_over_D's": 2.0}, "400 °C": {"prefactor_THz": 27.0, "log10_of_the_rate_per_second": {"r²SCAN": 3.7, "HSE06": 3.1, "DD-PBE0": 2.7, "HISS": 1.4, "HSE06, relaxed": 3.0}, "range_in_decades": 2.4, "H's_rate_over_D's": 1.7}}}, {"hop": "from two H on metals to H₂", "saddles_on_the_way": 1, "H_moves_Å": [3.71, 1.26], "film's_change": {"furthest_move": "Ga by 0.87 Å", "move_over_0.5_Å": "1 Ga and 1 Zn", "bonds_broken": "1 Zn–O", "bonds_made": "1 Ga–O and 1 Zn–O"}, "saddle": {"its_unstable_mode_moves_most": "H", "hydrogen": [{"nearest_O_Å": 2.503, "its_metals": "Zn at 1.78 Å (3 O), In at 1.93 Å (3 O)", "other_H_Å": 1.126, "Bader_charge_e": -0.15}, {"nearest_O_Å": 2.499, "its_metals": "Ga at 1.66 Å (3 O)", "other_H_Å": 1.126, "Bader_charge_e": -0.29}], "atoms_within_3.5_Å_of_the_moving_H_xyz": "H 0.00 0.00 0.00; H 0.25 0.17 -1.08; Zn 1.34 -0.99 0.62; In -0.48 1.32 1.32; Ga 0.22 -1.10 -2.16; O 0.59 2.43 -0.07; O 0.89 -2.30 -0.82; O 2.73 0.35 0.66; O -2.49 1.24 0.65; Ga 2.38 2.16 0.36; O -1.44 -0.80 -2.82", "imaginary_wavenumber_cm⁻¹": 872}, "end": {"hydrogen_is": "H₂", "hydrogen": [{"nearest_O_Å": 2.202, "other_H_Å": 0.751, "Bader_charge_e": -0.02}, {"nearest_O_Å": 2.147, "other_H_Å": 0.751, "Bader_charge_e": 0.0}], "trapped_electrons": {"of_the_highest_filled_level": "In with 3 O has 26% (and gains 0.80 e), Zn with 3 O has 15% (and gains 0.30 e)", "closest_of_those_metals": "In–Zn at 2.62 Å, against 3.16 in the perfect film"}}, "end_over_the_start_eV": {"r²SCAN": -0.19, "HSE06": -0.14, "DD-PBE0": -0.11, "HISS": -0.01, "HSE06, relaxed": -0.13}, "barrier's_range_across_methods": {"eV": 0.34, "percent_of_their_mean": 22}, "zero-point_change_eV": -0.06, "rates": {"100 °C": {"prefactor_THz": 93.0, "log10_of_the_rate_per_second": {"r²SCAN": -4.7, "HSE06": -6.3, "DD-PBE0": -7.1, "HISS": -9.4, "HSE06, relaxed": -6.4}, "range_in_decades": 4.7, "H's_rate_over_D's": 2.3}, "250 °C": {"prefactor_THz": 52.0, "log10_of_the_rate_per_second": {"r²SCAN": 0.4, "HSE06": -0.8, "DD-PBE0": -1.3, "HISS": -2.9, "HSE06, relaxed": -0.8}, "range_in_decades": 3.3, "H's_rate_over_D's": 1.8}, "400 °C": {"prefactor_THz": 40.0, "log10_of_the_rate_per_second": {"r²SCAN": 3.3, "HSE06": 2.3, "DD-PBE0": 1.9, "HISS": 0.7, "HSE06, relaxed": 2.3}, "range_in_decades": 2.6, "H's_rate_over_D's": 1.6}}}]}], "note_on_the_runs": "A run of rough relaxations has up to four, with the time of all and the steps of the longest.", "run_times": ["rough r²SCAN relaxations of a search, in our DFT code, 16 runs (163 atoms): 299 to 581 s each on 8 vCPUs (AMD EPYC).", "rough r²SCAN bands, with their saddles and descents, in our DFT code, 37 runs (163 atoms): 123 to 1,903 s each on 8 vCPUs (AMD EPYC, Intel Xeon).", "r²SCAN saddle search and single point, in our DFT code, 3 runs (163 atoms): 272 to 333 s each on 8 vCPUs (AMD EPYC, Intel Xeon).", "single points in HSE06, DD-PBE0, HISS, with the search for lower states, in our DFT code, 6 runs (163 atoms): 36 to 63 s each on one H200.", "HSE06 saddle search and single point, in our DFT code, 3 runs (163 atoms): 25 to 29 s each on one H200.", "r²SCAN relaxation and single point, in our DFT code, 3 runs (163 atoms): 194 to 301 s each on 8 vCPUs (AMD EPYC).", "HSE06 relaxation and single point, in our DFT code, 3 runs (163 atoms): 21 to 26 s each on one H200.", "the whole cell's rough r²SCAN force constants, by finite differences, in our DFT code, 4 runs (163 atoms): 167 to 212 s each on one H200."]}